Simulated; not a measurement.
{"formula": "LaAu3In7", "space_group": "R-3c", "property": "Bader charges", "method": {"name": "r²SCAN, with Bader's analysis of the density", "program": "our DFT code", "known_error": "In our tests on over 100 crystals, our DFT code's and VASP's mean charges of an element differed by 0.01 e in the median, and by about 0.3 e at most, in perchlorates, where our DFT code's match a calculation with all the electrons."}, "notes": ["Sites are numbered by element in the order of the structure's list, and are given only where an element's atoms differ by 0.05 e or more.", "A Bader charge is not an oxidation state: in a salt it's usually smaller, and in an alloy it also counts how the atoms share the space.", "Our own script averages the atoms' charges, and gives any maximum of the density on a bond between two like atoms of a non-metal or metalloid to those atoms.", "Electrons between the atoms, as in an electride, count as an atom's unless the density has a maximum there.", "The values leave out spin–orbit coupling."], "structure": {"cell": {"a": 8.868, "c": 22.636}, "sites": [["La", "6b", 0, 0, 0], ["Au", "18e", 0.3181, 0, 0.25], ["In", "6a", 0, 0, 0.25], ["In", "36f", 0.0133, 0.2132, 0.1349]], "relaxed_in": "r²SCAN", "starting_structure": "a guess, made by putting other elements into a known structure and scaling its cell"}, "values": {"mean_charges_e": {"La": 1.52, "Au": -1.16, "In": 0.28}, "charges_of_unlike_sites_e": {"In1": 0.43, "In2": 0.25}, "mean_basin_volumes_Å3": {"La": 24.3, "Au": 26.3, "In": 22.0}}, "ground_state": {"method": "r²SCAN", "program": "our DFT code", "energy_above_hull_meV_per_atom": 12, "magnetic_order": "none"}, "run_times": {"this_property": ["Our DFT code, r²SCAN single point with Bader charges (22 atoms, 6×6×6 k-mesh): 41 s on 16 vCPUs (Intel Xeon)."]}}